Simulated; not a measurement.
{"material": "P6₃mc BeO(10-10) on Fm-3m GeTe(100)", "family": "junctions of semiconductors and insulators", "design": {"substrate": "GeTe Fm-3m", "film": "BeO", "fit": 1}, "method": "One abrupt interface between two stoichiometric slabs in vacuum, at 0 K, with the film strained to the substrate. Indices are on the axes of each space group's standard setting. Each crystal was relaxed beforehand in r²SCAN+rVV10 in VASP. The learned potential PET-MAD ranked its faces and endings, and with D3 chose the arrangement, and but for magnetic metals and some other magnets set the film's thinning and inner displacements and each slab's far face, which DFT holds as they are. r²SCAN+rVV10 in our DFT code (PAW, 480 eV, dipole correction) relaxed up to 6 Å on each side of the interface, and the same atoms of each slab alone, for up to three pairs of endings. The values are those of the pair with the highest work of separation less the cost of its two cuts, which is the potential's less what the bare slabs gain in DFT. Band edges are those of the unstrained bulk crystals in HSE06, plus any spin–orbit shift from r²SCAN in VASP, lined up by the atoms' potentials in each slab's middle, and followed to the interface along any field there.", "check_against_measurements": {"summary": "The valence offsets were compared with published measurements on 103 pairs, whatever face was measured, and the conduction offsets on 40, many of them derived from measured gaps. They were 0.91 and 0.93 eV off (root mean square). Half of the valence offsets were within 0.38 eV, but 19 missed by over 1 eV, and the worst by 3.9 eV. Sorted afterwards, those with a face that is said to be made neutral by a partly filled plane, or with a warning of a field, did no better than predicting no change, and those with a gap of over 6 eV were about 1.2 eV off. The work and the dipole are unchecked. About a fifth of the library was added after this comparison: most of its magnets, ordered alloys and semimetals, every crystal of over 24 atoms, and those with Pr, Nd or a noble gas.", "properties": {"valence offset": {"bar": "missed, with a mean error in a change of 0.92 eV, against a bar of 0.35 and 1.76 for predicting no change", "least_change_taken_as_resolved": "0.95 eV"}, "conduction offset": {"bar": "missed, with a mean error in a change of 0.70 eV, against a bar of 0.35 and 1.42 for predicting no change", "least_change_taken_as_resolved": "0.95 eV"}}}, "known_limit": "Our DFT code often warns that a k-mesh, which is shifted off Γ, lacks the crystal's symmetry. For 107 bulk crystals with that warning, the HSE06 gaps were within 0.1 eV of VASP's. Its effect on the slabs is untested.", "warnings": ["Spin–orbit coupling may close or invert GeTe's gap, which these edges don't allow for, so they may be out by a few tenths of an eV.", "Nothing tests how far the two crystals would react in time, or whether this interface could be grown. Other faces, endings or oxygen contents can give very different values."], "substrate": {"formula": "GeTe", "space_group": "Fm-3m", "lattice_lengths_A": [5.945, 5.945, 5.945], "face": "(100)", "cells_in_the_ending": 1, "outer_planes_before_relaxing": "GeTe, GeTe at 3.0 Å", "on_the_relaxed_bare_face": "each element's outermost atom lies at a depth of 0.0 Å for Te and 0.2 Å for Ge", "hse06_gap_eV": 0.28, "r2scan_rvv10_gap_without_spin_orbit_coupling_eV": 0.12, "spin_orbit_coupling_included": true, "bare_ionisation_energy_eV": 4.28, "bare_electron_affinity_eV": 4.0}, "film": {"formula": "BeO", "space_group": "P6_3mc", "lattice_lengths_A": [2.689, 2.689, 4.366], "face": "(10-10)", "cells_in_the_ending": 1, "outer_planes_before_relaxing": "BeO, BeO at 0.8 Å, BeO at 2.3 Å", "on_the_relaxed_bare_face": "each element's outermost atom lies at a depth of 0.0 Å for O and 0.2 Å for Be", "note": "The lattice lengths are the unstrained crystal's, and the bare levels the strained film's.", "hse06_gap_eV": 9.59, "r2scan_rvv10_gap_without_spin_orbit_coupling_eV": 8.51, "spin_orbit_coupling_included": false, "bare_ionisation_energy_eV": 8.46, "bare_electron_affinity_eV": -1.14}, "fit": "3 cells of BeO(10-10) on 2 of GeTe(100), with [0001] along [011], in 35.3 Å² and 116 atoms; the film is strained by +4.2% and −3.7% in the plane and −0.4% along its normal", "values": {"valence_offset_eV": -4.07, "conduction_offset_eV": 5.25, "work_of_separation_J_per_m2": 0.51, "shortest_distance_across_A": 2.72, "interface_dipole_eV": 0.11, "alignment": "straddling (type I), with the lower conduction edge in GeTe and the higher valence edge in GeTe"}, "standard_errors": {}, "definitions": {"valence_offset_eV": "The film's valence edge less the substrate's.", "conduction_offset_eV": "The film's conduction edge less the substrate's.", "work_of_separation_J_per_m2": "The energy to part the interface into two relaxed slabs, with the film still strained.", "shortest_distance_across_A": "The shortest distance between an atom of the substrate and one of the film.", "interface_dipole_eV": "How far joining raises the film's levels against the substrate's, from where a common vacuum level puts them."}, "search": ["the learned potential PET-MAD, with D3's dispersion, relaxed 32 placings, and has a work of separation of 0.57 J/m² for this one", "GeTe ends, before relaxing and in one cell of its face, in GeTe, GeTe at 3.0 Å", "BeO ends, before relaxing and in one cell of its face, in BeO, BeO at 0.8 Å, BeO at 2.3 Å"], "other_endings": [], "bonding": "shortest distance across 2.72 Å (O–Ge, the film's atom first); contacts within 1.17 times their covalent radii and 0.7 Å of both atoms' shortest: none", "structure": {"cell_A": [[4.204, 0.0, 0.0], [0.0, 8.407, 0.0], [0.0, 0.0, 51.2]], "symbols": "Ge Te Ge Te Ge Te Ge Te Ge Te Ge Te Ge Te Ge Te Ge Te Ge Te Ge Te Ge Te Ge Te Ge Te Ge Te Ge Te Be O Be O Be O Be O Be O Be O Be O Be O Be O Be O Be O Be O Be O Be O Be O Be O Be O Be O Be O Be O Be O Be O Be O Be O Be O Be O Be O Be O Be O Be O Be O Be O Be O Be O Be O Be O Be O Be O Be O Be O Be O Be O", "substrate_atoms": 32, "positions_from_the_learned_potential_A": [[2.1, 2.27, 6.75], [0.0, 8.29, 6.58], [4.2, 0.09, 9.42], [2.1, 2.0, 9.54], [2.1, 2.1, 12.56], [0.0, 0.0, 12.56], [0.0, 0.0, 15.53], [2.1, 2.1, 15.53], [2.1, 2.1, 18.5], [0.0, 0.0, 18.5], [0.0, 0.0, 21.48], [2.1, 2.1, 21.48], [2.09, 2.23, 24.53], [4.2, 8.3, 24.51], [4.2, 0.16, 27.29], [2.12, 1.98, 27.38], [2.1, 6.47, 6.75], [0.0, 4.08, 6.58], [4.2, 4.3, 9.42], [2.1, 6.2, 9.54], [2.1, 6.31, 12.56], [0.0, 4.2, 12.56], [0.0, 4.2, 15.53], [2.1, 6.31, 15.53], [2.1, 6.31, 18.5], [0.0, 4.2, 18.5], [0.0, 4.2, 21.48], [2.1, 6.31, 21.48], [2.09, 6.38, 24.57], [4.2, 4.11, 24.49], [4.19, 4.38, 27.51], [2.11, 6.23, 27.41], [3.65, 3.02, 44.4], [2.17, 3.02, 44.62], [1.68, 1.62, 44.0], [0.05, 1.62, 43.94], [3.76, 1.62, 42.31], [2.15, 1.62, 42.33], [1.67, 3.02, 41.6], [0.05, 3.02, 41.61], [3.76, 3.02, 40.04], [2.15, 3.02, 40.03], [1.66, 1.62, 39.27], [0.05, 1.62, 39.29], [3.76, 1.62, 37.72], [2.15, 1.62, 37.71], [1.66, 3.02, 36.95], [0.05, 3.02, 36.97], [3.76, 3.02, 35.41], [2.15, 3.02, 35.39], [1.66, 1.62, 34.63], [0.05, 1.62, 34.65], [3.77, 1.62, 33.09], [2.15, 1.62, 33.06], [1.65, 0.22, 32.35], [0.05, 0.22, 32.35], [3.78, 3.0, 30.71], [2.16, 3.03, 30.74], [1.58, 1.62, 30.18], [0.07, 1.62, 30.08], [3.65, 5.82, 44.4], [2.17, 5.82, 44.62], [1.68, 4.42, 44.0], [0.05, 4.42, 43.94], [3.76, 4.42, 42.31], [2.15, 4.42, 42.33], [1.67, 5.82, 41.6], [0.05, 5.82, 41.61], [3.76, 5.82, 40.04], [2.15, 5.82, 40.03], [1.66, 4.42, 39.27], [0.05, 4.42, 39.29], [3.76, 4.42, 37.72], [2.15, 4.42, 37.71], [1.66, 5.82, 36.95], [0.05, 5.82, 36.97], [3.76, 5.82, 35.41], [2.15, 5.82, 35.39], [1.66, 4.42, 34.63], [0.05, 4.42, 34.65], [3.77, 4.42, 33.09], [2.15, 4.42, 33.07], [1.65, 3.01, 32.37], [0.05, 3.03, 32.33], [3.78, 5.85, 30.72], [2.16, 5.82, 30.76], [1.57, 4.43, 30.31], [0.08, 4.43, 29.99], [3.65, 0.22, 44.4], [2.17, 0.22, 44.62], [1.68, 7.23, 44.0], [0.05, 7.22, 43.94], [3.76, 7.22, 42.31], [2.15, 7.22, 42.33], [1.67, 0.22, 41.6], [0.05, 0.22, 41.61], [3.76, 0.22, 40.04], [2.15, 0.22, 40.03], [1.66, 7.23, 39.27], [0.05, 7.22, 39.29], [3.76, 7.23, 37.72], [2.15, 7.22, 37.71], [1.66, 0.22, 36.95], [0.05, 0.22, 36.97], [3.76, 0.22, 35.41], [2.15, 0.22, 35.39], [1.66, 7.23, 34.63], [0.05, 7.22, 34.65], [3.77, 7.23, 33.09], [2.15, 7.23, 33.06], [1.65, 5.83, 32.38], [0.05, 5.81, 32.34], [3.78, 0.22, 30.73], [2.16, 0.22, 30.72], [1.57, 7.22, 30.22], [0.07, 7.23, 30.08]], "relaxed_positions_A": [[2.1, 2.27, 6.75], [0.0, 8.29, 6.58], [4.2, 0.09, 9.42], [2.1, 2.0, 9.54], [2.1, 2.1, 12.56], [0.0, 0.0, 12.56], [0.0, 0.0, 15.53], [2.1, 2.1, 15.53], [2.1, 2.1, 18.5], [0.0, 0.0, 18.5], [0.0, 0.0, 21.48], [2.1, 2.1, 21.48], [2.07, 2.26, 24.51], [4.21, 8.39, 24.48], [4.18, 0.19, 27.25], [2.12, 2.07, 27.4], [2.1, 6.47, 6.75], [0.0, 4.08, 6.58], [4.2, 4.3, 9.42], [2.1, 6.2, 9.54], [2.1, 6.31, 12.56], [0.0, 4.2, 12.56], [0.0, 4.2, 15.53], [2.1, 6.31, 15.53], [2.1, 6.31, 18.5], [0.0, 4.2, 18.5], [0.0, 4.2, 21.48], [2.1, 6.31, 21.48], [2.07, 6.44, 24.54], [4.21, 4.19, 24.49], [4.19, 4.38, 27.34], [2.12, 6.29, 27.41], [3.65, 3.02, 44.44], [2.17, 3.02, 44.66], [1.68, 1.62, 44.04], [0.06, 1.62, 43.98], [3.76, 1.62, 42.36], [2.16, 1.62, 42.38], [1.68, 3.02, 41.64], [0.06, 3.02, 41.65], [3.77, 3.03, 40.09], [2.15, 3.02, 40.07], [1.67, 1.62, 39.32], [0.05, 1.62, 39.33], [3.77, 1.62, 37.77], [2.15, 1.62, 37.75], [1.67, 3.03, 37.0], [0.05, 3.02, 37.02], [3.77, 3.03, 35.45], [2.15, 3.02, 35.43], [1.67, 1.62, 34.68], [0.05, 1.62, 34.7], [3.78, 1.62, 33.12], [2.16, 1.62, 33.11], [1.66, 0.22, 32.38], [0.05, 0.22, 32.39], [3.78, 3.01, 30.73], [2.16, 3.03, 30.79], [1.58, 1.63, 30.21], [0.07, 1.62, 30.12], [3.65, 5.83, 44.44], [2.17, 5.83, 44.66], [1.68, 4.43, 44.04], [0.06, 4.43, 43.98], [3.76, 4.43, 42.36], [2.16, 4.43, 42.38], [1.68, 5.83, 41.64], [0.06, 5.83, 41.65], [3.77, 5.83, 40.09], [2.15, 5.83, 40.07], [1.67, 4.43, 39.32], [0.05, 4.42, 39.33], [3.77, 4.43, 37.77], [2.15, 4.42, 37.75], [1.67, 5.83, 37.0], [0.05, 5.82, 37.02], [3.77, 5.83, 35.45], [2.15, 5.83, 35.43], [1.67, 4.43, 34.68], [0.05, 4.42, 34.7], [3.78, 4.42, 33.12], [2.16, 4.42, 33.12], [1.66, 3.02, 32.4], [0.06, 3.03, 32.38], [3.78, 5.84, 30.73], [2.16, 5.82, 30.8], [1.57, 4.43, 30.31], [0.07, 4.43, 30.06], [3.65, 0.22, 44.44], [2.17, 0.22, 44.66], [1.68, 7.23, 44.04], [0.06, 7.23, 43.98], [3.76, 7.23, 42.36], [2.16, 7.23, 42.38], [1.68, 0.22, 41.64], [0.06, 0.22, 41.65], [3.77, 0.22, 40.09], [2.15, 0.22, 40.07], [1.67, 7.23, 39.32], [0.05, 7.23, 39.33], [3.77, 7.23, 37.77], [2.15, 7.23, 37.75], [1.67, 0.22, 37.0], [0.05, 0.22, 37.02], [3.77, 0.22, 35.45], [2.15, 0.22, 35.43], [1.67, 7.23, 34.68], [0.05, 7.23, 34.7], [3.78, 7.23, 33.12], [2.16, 7.23, 33.11], [1.66, 5.83, 32.4], [0.06, 5.82, 32.38], [3.78, 0.22, 30.74], [2.16, 0.22, 30.76], [1.58, 7.22, 30.24], [0.07, 7.23, 30.12]], "largest_force_eV_per_A": 0.058}, "run_times": ["structure search with the learned potential PET-MAD and D3 (116 atoms): 236 s on 16 vCPUs (Intel Xeon).", "r²SCAN+rVV10 potentials and edges of a bulk crystal in our DFT code, 2 runs (2 to 4 atoms): 3 s each on 16 vCPUs (AMD EPYC).", "HSE06 band edges of a bulk crystal in our DFT code, 2 runs (2 to 4 atoms): 4 to 5 s each on 16 vCPUs (AMD EPYC).", "r²SCAN+rVV10 relaxation of a slab in our DFT code, 3 runs (32 to 116 atoms): 67 to 305 s each on 16 vCPUs (Intel Xeon).", "r²SCAN+rVV10 single point of a slab in our DFT code, 3 runs (32 to 116 atoms): 39 to 242 s each on 16 vCPUs (Intel Xeon)."]}